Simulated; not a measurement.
{"formula": "Ce2Sc2Si2C", "space_group": "I4/mmm", "property": "plasma frequency and Fermi velocity", "method": {"name": "r²SCAN", "program": "The DFT code and BoltzTraP2 26.3.1", "known_error": "In our tests on 28 metals, its plasma frequencies missed the measured ones by 13% in the median and were mostly too high, most of all in the magnets Fe and FeSn, at 1.7 and 2.6 times the measured."}, "notes": ["BoltzTraP2 interpolated the bands from 2208 irreducible k-points. The sums over the Fermi surface are at 300 K, without spin–orbit coupling. The plasma frequency is Drude's, unscreened. All electrons are taken to have one mean free path λ, which isn't calculated. Correlations that make electrons heavier are left out.", "These are the figures of the magnetic order that is given, and can change much with that order.", "Where Ce's 4f states lie at the Fermi level, their correlation can make the real velocity and plasma frequency far lower.", "The remaining notes are on the crystal's structure and ground state.", "r²SCAN leaves the 4f electron of trivalent Ce at the Fermi level, which can make an insulator a metal. A partly filled 4f shell has several states in r²SCAN, and a calculation can end in one that is up to 0.1 eV per atom above the lowest.", "r²SCAN can give a metal moments that are too large, or that the real one lacks, and can choose the wrong order."], "caution": "The crystal's structure or ground state is in some doubt; see the notes after the results.", "values": {"plasma_frequency_eV": 1.18, "rms_fermi_velocity_1e5_m_per_s": 2.22, "resistivity_times_mean_free_path_1e-16_ohm_m2": 108, "lowest_plasma_frequency_eV": 1.08, "highest_plasma_frequency_eV": 1.22, "resistivity_times_mean_free_path_along_best_axis_1e-16_ohm_m2": 99.3, "resistivity_times_mean_free_path_along_worst_axis_1e-16_ohm_m2": 130, "spin_polarisation_of_current_percent": 15}, "structure": {"cell": {"a": 4.45, "c": 15.66}, "sites": [["Ce", "4e", 0, 0, 0.1654], ["Sc", "4c", 0, 0.5, 0], ["Si", "4e", 0, 0, 0.3741], ["C", "2a", 0, 0, 0]], "relaxed_in": "r²SCAN", "starting_structure": "a guess, made by putting other elements into another crystal's structure, and relaxing or resizing it with learned potentials"}, "ground_state": {"method": "r²SCAN", "program": "dft", "energy_above_hull_meV_per_atom": 0, "magnetic_order": "ferromagnetic", "kind_of_order_is_decided_in_this_method": false}, "notes_on_the_results": {"notes": ["The plasma frequency is 1.22 eV in the ab plane and 1.08 along c, with a root mean square of 1.18.", "The resistivity times λ is 99.3 × 10⁻¹⁶ Ω m² in the ab plane and 130 along c, with a harmonic mean of 108.", "The mean plasma frequency is 0.89 eV for the majority spin and 0.77 eV for the minority spin, which add in squares. In these sums the two spins have 0.21 and 0.03 states per eV and atom, with root-mean-square velocities of 1.78 and 4.37 × 10⁵ m/s. With one relaxation time, the current's spin polarisation is 15%, in favour of the majority spin.", "The remaining notes are on the crystal's structure and ground state.", "The magnetic order is undecided, since the lowest states are too close to rank with confidence."]}, "run_times": {"this_property": ["r²SCAN single point with band energies, 10 runs (7 atoms, 576 k-points, spin-polarised): from 15 s (bands at 60 k-points) to 82 s (bands at 840 k-points) on 16 vCPUs (Intel Xeon), summing to 5.7 min.", "BoltzTraP2, band interpolation and Boltzmann transport, 5 runs (7 atoms, 15 bands): from 4 s (161 irreducible k-points) to 50 s (2,208 irreducible k-points) on 4 vCPUs (AMD EPYC), summing to 74 s.", "Together these used 96 vCPU-minutes."]}}